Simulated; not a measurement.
{"material": "R-3m Ba₃P₂O₈(0001) on P-3m1 GeSb₄Te₇(0001)", "family": "junctions of semiconductors and insulators", "design": {"substrate": "GeSb4Te7", "film": "Ba3P2O8", "fit": 1}, "method": "Our DFT code. r²SCAN+rVV10 with PAW at 480 eV and a dipole correction, on two stoichiometric slabs that meet at one interface, in vacuum. A metal's slab is about 12 Å thick, and another's about 18 to 22 Å, or less in the densest crystals. The learned potential PET-MAD, with D3, thins the strained film, relaxes each slab's far face, and searches the placings of a few stored endings. It moves a magnetic metal, and some other magnets, only as a whole, and those thin as a usual metal does. For up to three pairs of endings, DFT then relaxes up to 6 Å on each side of the interface, with the rest of the film rigid, and the same atoms of each slab alone. The values are those of the pair with the highest work of separation less the cost of its two cuts, which is the potential's less what the bare slabs gain in DFT. Band edges are the unstrained bulk crystals' in HSE06, plus spin–orbit shifts from r²SCAN in VASP where an element is as heavy as Cu (in a magnet, only with Se, Br, Te or I). They are lined up by the atoms' potentials in each slab's middle, and followed to the interface along any field there. Where a metal's carriers enter r²SCAN's own bands, they are read just behind the relaxed atoms. The crystals were relaxed once beforehand in VASP's r²SCAN+rVV10, and PET-MAD ranked their faces.", "check_against_measurements": {"summary": "The valence offsets were compared with published measurements on 103 pairs, whatever face was measured, and the conduction offsets on 40, many of them derived from measured gaps. They were 0.91 and 0.93 eV off (root mean square). Half of the valence offsets were within 0.38 eV, but 19 missed by over 1 eV, and the worst by 3.9 eV. Sorted afterwards, those with a face that is said to be made neutral by a partly filled plane, or with a warning of a field, did no better than predicting no change, and those with a gap of over 6 eV were about 1.2 eV off. The work and the dipole are unchecked. About a fifth of the library was added after this comparison: most of its magnets, ordered alloys and semimetals, every crystal of over 24 atoms, and those with Pr, Nd or a noble gas.", "properties": {"valence offset": {"bar": "missed, with a mean error in a change of 0.92 eV, against a bar of 0.35 and 1.76 for predicting no change", "least_change_taken_as_resolved": "0.95 eV"}, "conduction offset": {"bar": "missed, with a mean error in a change of 0.70 eV, against a bar of 0.35 and 1.42 for predicting no change", "least_change_taken_as_resolved": "0.95 eV"}}}, "known_limit": "Our DFT code often warns that a k-mesh, which is shifted off Γ, lacks the crystal's symmetry. For 107 bulk crystals with that warning, the HSE06 gaps were within 0.1 eV of VASP's. Its effect on the slabs is untested.", "no_result": "The band edges of bulk GeSb₄Te₇ couldn't be calculated, so no DFT was run on the interface. The electrons did not reach self-consistency.", "run_times": ["structure search with the learned potential PET-MAD and D3 (240 atoms): 568 s on 16 vCPUs (AMD EPYC).", "r²SCAN+rVV10 potentials and edges of a bulk crystal in our DFT code, 2 runs (12 to 13 atoms): 5 to 17 s each on 16 vCPUs (AMD EPYC).", "HSE06 band edges of a bulk crystal in our DFT code, 2 runs (12 to 13 atoms): 21 to 36 s each on 16 vCPUs (AMD EPYC, Intel Xeon)."]}